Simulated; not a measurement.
{"material": "I4₁/a BaWO₄(101) on P4₂/mnm TiO₂(101)", "family": "junctions of semiconductors and insulators", "design": {"substrate": "TiO2", "film": "BaWO4", "fit": 1}, "method": "One abrupt interface between two stoichiometric slabs in vacuum, at 0 K, with the film strained to the substrate. Indices are on the axes of each space group's standard setting. Each crystal was relaxed beforehand in r²SCAN+rVV10 in VASP. The learned potential PET-MAD ranked its faces and endings, and with D3 chose the arrangement, and but for magnetic metals and some other magnets set the film's thinning and inner displacements and each slab's far face, which DFT holds as they are. r²SCAN+rVV10 in our DFT code (PAW, 480 eV, dipole correction) relaxed up to 6 Å on each side of the interface, and the same atoms of each slab alone, for up to three pairs of endings. The values are those of the pair with the highest work of separation less the cost of its two cuts, which is the potential's less what the bare slabs gain in DFT. Band edges are those of the unstrained bulk crystals in HSE06, plus any spin–orbit shift from r²SCAN in VASP, lined up by the atoms' potentials in each slab's middle, and followed to the interface along any field there.", "check_against_measurements": {"summary": "The valence offsets were compared with published measurements on 103 pairs, whatever face was measured, and the conduction offsets on 40, many of them derived from measured gaps. They were 0.91 and 0.93 eV off (root mean square). Half of the valence offsets were within 0.38 eV, but 19 missed by over 1 eV, and the worst by 3.9 eV. Sorted afterwards, those with a face that is said to be made neutral by a partly filled plane, or with a warning of a field, did no better than predicting no change, and those with a gap of over 6 eV were about 1.2 eV off. The work and the dipole are unchecked. About a fifth of the library was added after this comparison: most of its magnets, ordered alloys and semimetals, every crystal of over 24 atoms, and those with Pr, Nd or a noble gas.", "properties": {"valence offset": {"bar": "missed, with a mean error in a change of 0.92 eV, against a bar of 0.35 and 1.76 for predicting no change", "least_change_taken_as_resolved": "0.95 eV"}, "conduction offset": {"bar": "missed, with a mean error in a change of 0.70 eV, against a bar of 0.35 and 1.42 for predicting no change", "least_change_taken_as_resolved": "0.95 eV"}}}, "known_limit": "Our DFT code often warns that a k-mesh, which is shifted off Γ, lacks the crystal's symmetry. For 107 bulk crystals with that warning, the HSE06 gaps were within 0.1 eV of VASP's. Its effect on the slabs is untested.", "warnings": ["Nothing tests how far the two crystals would react in time, or whether this interface could be grown. Other faces, endings or oxygen contents can give very different values."], "caution": "Some of these results are doubtful; see the notes after them.", "substrate": {"formula": "TiO2", "space_group": "P4_2/mnm", "lattice_lengths_A": [4.587, 4.587, 2.957], "face": "(101)", "cells_in_the_ending": 1, "outer_planes_before_relaxing": "O₂, Ti₂ at 0.8 Å, O₂ at 1.5 Å, O₂ at 2.5 Å", "on_the_relaxed_bare_face": "each element's outermost atom lies at a depth of 0.0 Å for O and 0.8 Å for Ti", "hse06_gap_eV": 3.37, "r2scan_rvv10_gap_without_spin_orbit_coupling_eV": 2.21, "spin_orbit_coupling_included": false, "bare_ionisation_energy_eV": 7.54, "bare_electron_affinity_eV": 4.16}, "film": {"formula": "BaWO4", "space_group": "I4_1/a", "lattice_lengths_A": [5.609, 5.609, 12.56], "face": "(101)", "cells_in_the_ending": 1, "outer_planes_before_relaxing": "BaO, O at 0.5 Å, O at 1.0 Å, WO at 1.4 Å", "on_the_relaxed_bare_face": "each element's outermost atom lies at a depth of 0.0 Å for O, 0.1 Å for Ba and 1.1 Å for W", "note": "The lattice lengths are the unstrained crystal's, and the bare levels the strained film's.", "hse06_gap_eV": 6.22, "r2scan_rvv10_gap_without_spin_orbit_coupling_eV": 5.19, "spin_orbit_coupling_included": true, "bare_ionisation_energy_eV": 6.49, "bare_electron_affinity_eV": 0.27}, "fit": "2 cells of BaWO₄(101) on 3 of TiO₂(101), with [010] along [10-1], in 75.1 Å² and 240 atoms; the film is strained by +0.1% and −2.7% in the plane and +1.9% along its normal", "values": {"valence_offset_eV": -1.01, "conduction_offset_eV": 1.83, "work_of_separation_J_per_m2": 0.88, "shortest_distance_across_A": 1.94, "interface_dipole_eV": -2.05, "alignment": "straddling (type I), with the lower conduction edge in TiO₂ and the higher valence edge in TiO₂"}, "standard_errors": {}, "definitions": {"valence_offset_eV": "The film's valence edge less the substrate's.", "conduction_offset_eV": "The film's conduction edge less the substrate's.", "work_of_separation_J_per_m2": "The energy to part the interface into two relaxed slabs, with the film still strained.", "shortest_distance_across_A": "The shortest distance between an atom of the substrate and one of the film.", "interface_dipole_eV": "How far joining raises the film's levels against the substrate's, from where a common vacuum level puts them."}, "search": ["the learned potential PET-MAD, with D3's dispersion, relaxed 32 placings, and has a work of separation of 0.88 J/m² for this one", "TiO₂ ends, before relaxing and in one cell of its face, in O₂, Ti₂ at 0.8 Å, O₂ at 1.5 Å, O₂ at 2.5 Å", "BaWO₄ ends, before relaxing and in one cell of its face, in BaO, O at 0.5 Å, O at 1.0 Å, WO at 1.4 Å"], "other_endings": [], "bonding": "shortest distance across 1.94 Å (O–Ti, the film's atom first); contacts within 1.17 times their covalent radii and 0.7 Å of both atoms' shortest: O–Ti 4.0 per nm² at 1.94–1.99 Å, W–O 2.7 per nm² at 2.15–2.25 Å, Ba–O 5.3 per nm² at 2.63–2.80 Å", "structure": {"cell_A": [[0.0, 5.458, 0.0], [-13.762, 0.0, 0.0], [0.0, 0.0, 53.76]], "symbols": "O O Ti Ti O O O O Ti Ti O O O O Ti Ti O O O O Ti Ti O O O O Ti Ti O O O O Ti Ti O O O O Ti Ti O O O O Ti Ti O O O O Ti Ti O O O O Ti Ti O O O O Ti Ti O O O O Ti Ti O O O O Ti Ti O O O O Ti Ti O O O O Ti Ti O O O O Ti Ti O O O O Ti Ti O O O O Ti Ti O O O O Ti Ti O O O O Ti Ti O O O O Ti Ti O O O O Ti Ti O O O O Ti Ti O O O O Ti Ti O O Ba O O O W O O W O O O Ba Ba O O O W O O W O O O Ba Ba O O O W O O W O O O Ba Ba O O O W O O W O O O Ba Ba O O O W O O W O O O Ba Ba O O O W O O W O O O Ba Ba O O O W O O W O O O Ba Ba O O O W O O W O O O Ba", "substrate_atoms": 144, "positions_from_the_learned_potential_A": [[-7.84, 4.52, 6.88], [-8.21, 1.8, 6.88], [-8.95, 0.34, 7.68], [-7.11, 3.07, 7.68], [-5.98, 1.43, 8.32], [-5.49, 4.16, 8.32], [-7.81, 2.94, 9.35], [-8.25, 0.21, 9.35], [-9.28, 4.09, 10.03], [-6.77, 1.36, 10.03], [-5.97, 5.3, 10.82], [-5.5, 2.57, 10.82], [-7.77, 1.35, 11.79], [-8.28, 4.08, 11.79], [-9.18, 2.55, 12.56], [-6.88, 5.28, 12.56], [-5.98, 3.73, 13.32], [-5.49, 1.0, 13.32], [-7.78, 5.24, 14.29], [-8.28, 2.51, 14.29], [-9.18, 0.95, 15.05], [-6.88, 3.68, 15.05], [-5.98, 2.12, 15.8], [-5.49, 4.85, 15.8], [-7.78, 3.63, 16.77], [-8.28, 0.91, 16.77], [-9.18, 4.81, 17.53], [-6.88, 2.08, 17.53], [-5.98, 0.52, 18.29], [-5.49, 3.25, 18.29], [-7.78, 2.03, 19.26], [-8.28, 4.76, 19.26], [-9.18, 3.2, 20.02], [-6.88, 0.48, 20.02], [-6.02, 4.37, 20.8], [-5.48, 1.65, 20.78], [-7.78, 0.44, 21.76], [-8.26, 3.17, 21.75], [-9.18, 1.54, 22.53], [-6.99, 4.32, 22.46], [-5.99, 2.76, 23.22], [-5.54, 0.04, 23.2], [-7.85, 4.26, 24.35], [-8.3, 1.57, 24.32], [-9.2, 5.37, 25.0], [-6.67, 2.58, 24.87], [-5.89, 1.19, 25.74], [-5.6, 3.94, 25.7], [-3.26, 4.52, 6.88], [-3.63, 1.8, 6.88], [-4.36, 0.34, 7.68], [-2.52, 3.07, 7.68], [-1.39, 1.43, 8.32], [-0.9, 4.16, 8.32], [-3.22, 2.94, 9.35], [-3.66, 0.21, 9.35], [-4.69, 4.09, 10.03], [-2.19, 1.36, 10.03], [-1.38, 5.3, 10.82], [-0.91, 2.57, 10.82], [-3.18, 1.35, 11.79], [-3.7, 4.08, 11.79], [-4.59, 2.55, 12.56], [-2.29, 5.28, 12.56], [-1.4, 3.73, 13.32], [-0.9, 1.0, 13.32], [-3.19, 5.24, 14.29], [-3.69, 2.51, 14.29], [-4.59, 0.95, 15.05], [-2.29, 3.68, 15.05], [-1.4, 2.12, 15.8], [-0.9, 4.85, 15.8], [-3.19, 3.63, 16.77], [-3.69, 0.91, 16.77], [-4.59, 4.81, 17.53], [-2.29, 2.08, 17.53], [-1.4, 0.52, 18.29], [-0.9, 3.25, 18.29], [-3.19, 2.03, 19.26], [-3.69, 4.76, 19.26], [-4.59, 3.2, 20.02], [-2.29, 0.48, 20.02], [-1.41, 4.39, 20.79], [-0.92, 1.67, 20.76], [-3.2, 0.43, 21.76], [-3.7, 3.19, 21.75], [-4.43, 1.65, 22.47], [-2.22, 4.37, 22.6], [-1.46, 2.76, 23.25], [-0.89, 0.05, 23.25], [-3.22, 4.32, 24.27], [-3.72, 1.55, 24.26], [-4.75, 5.31, 24.79], [-2.28, 2.59, 25.09], [-1.27, 1.23, 25.66], [-0.93, 3.9, 25.61], [-12.43, 4.52, 6.88], [-12.8, 1.8, 6.88], [-13.53, 0.34, 7.68], [-11.7, 3.07, 7.68], [-10.57, 1.43, 8.32], [-10.08, 4.16, 8.32], [-12.39, 2.94, 9.35], [-12.84, 0.21, 9.35], [-0.11, 4.09, 10.03], [-11.36, 1.36, 10.03], [-10.56, 5.3, 10.82], [-10.09, 2.57, 10.82], [-12.36, 1.35, 11.79], [-12.87, 4.08, 11.79], [0.0, 2.55, 12.56], [-11.47, 5.28, 12.56], [-10.57, 3.73, 13.32], [-10.07, 1.0, 13.32], [-12.37, 5.24, 14.29], [-12.86, 2.51, 14.29], [0.0, 0.95, 15.05], [-11.47, 3.68, 15.05], [-10.57, 2.12, 15.8], [-10.07, 4.85, 15.8], [-12.37, 3.63, 16.77], [-12.86, 0.91, 16.77], [0.0, 4.81, 17.53], [-11.47, 2.08, 17.53], [-10.57, 0.52, 18.29], [-10.07, 3.25, 18.29], [-12.37, 2.03, 19.26], [-12.86, 4.76, 19.26], [0.0, 3.2, 20.02], [-11.47, 0.48, 20.02], [-10.56, 4.4, 20.75], [-10.04, 1.65, 20.79], [-12.38, 0.48, 21.73], [-12.87, 3.17, 21.74], [-0.03, 1.64, 22.6], [-11.6, 4.41, 22.46], [-10.49, 2.85, 23.14], [-10.09, 0.09, 23.26], [-12.4, 4.32, 24.13], [-12.9, 1.69, 24.23], [-0.01, 5.33, 25.11], [-11.29, 2.7, 24.74], [-10.75, 1.27, 25.66], [-10.44, 4.06, 25.73], [-11.37, 5.14, 46.77], [-6.56, 0.78, 46.88], [-8.88, 4.57, 46.49], [-10.03, 1.84, 45.92], [-7.39, 5.17, 45.74], [-13.17, 1.06, 45.45], [-11.46, 3.84, 44.51], [-10.26, 2.52, 44.31], [-7.72, 0.51, 44.17], [-8.81, 3.22, 43.53], [-10.88, 1.24, 43.24], [-13.14, 5.25, 42.99], [-9.1, 5.28, 41.7], [-11.37, 3.81, 41.48], [-6.51, 4.61, 41.18], [-7.57, 1.86, 40.71], [-11.96, 2.56, 40.37], [-10.75, 1.26, 40.13], [-9.17, 3.85, 39.34], [-7.95, 2.56, 39.11], [-12.34, 3.26, 38.77], [-6.52, 3.24, 38.3], [-8.54, 1.3, 38.0], [-10.82, 5.29, 37.77], [-6.81, 5.28, 36.48], [-9.08, 3.81, 36.26], [-11.1, 1.88, 35.96], [-12.17, 4.59, 35.49], [-9.67, 2.56, 35.15], [-8.46, 1.26, 34.91], [-6.88, 3.85, 34.12], [-12.55, 5.29, 33.89], [-10.05, 3.26, 33.55], [-11.12, 0.51, 33.08], [-6.25, 1.3, 32.79], [-8.53, 5.29, 32.55], [-11.4, 2.76, 31.02], [-6.93, 3.88, 30.96], [-8.98, 1.92, 30.9], [-10.85, 4.25, 28.64], [-7.5, 2.44, 30.05], [-13.56, 3.81, 29.88], [-11.24, 1.44, 28.43], [-10.88, 0.04, 27.41], [-7.9, 2.82, 28.38], [-9.02, 0.18, 26.93], [-12.67, 5.3, 26.72], [-13.58, 2.59, 27.58], [-4.49, 2.41, 46.77], [-13.44, 3.51, 46.88], [-2.0, 1.84, 46.49], [-3.15, 4.57, 45.92], [-0.51, 2.44, 45.74], [-6.29, 3.79, 45.45], [-4.57, 1.11, 44.51], [-3.38, 5.25, 44.31], [-0.84, 3.24, 44.17], [-1.93, 0.49, 43.53], [-3.99, 3.97, 43.24], [-6.26, 2.53, 42.99], [-2.22, 2.55, 41.7], [-4.49, 1.09, 41.48], [-13.39, 1.88, 41.18], [-0.69, 4.59, 40.71], [-5.08, 5.29, 40.37], [-3.87, 3.99, 40.13], [-2.29, 1.12, 39.34], [-1.07, 5.29, 39.11], [-5.46, 0.53, 38.77], [-13.41, 0.51, 38.3], [-1.66, 4.03, 38.0], [-3.94, 2.56, 37.77], [-13.69, 2.55, 36.48], [-2.2, 1.09, 36.26], [-4.22, 4.61, 35.96], [-5.29, 1.86, 35.49], [-2.79, 5.29, 35.15], [-1.58, 3.99, 34.91], [-13.76, 1.12, 34.12], [-5.67, 2.56, 33.89], [-3.17, 0.53, 33.55], [-4.24, 3.24, 33.08], [-13.13, 4.03, 32.79], [-1.65, 2.56, 32.55], [-4.55, 5.14, 31.21], [-13.34, 1.12, 30.94], [-1.97, 5.12, 31.28], [-2.68, 2.59, 29.96], [-0.62, 5.36, 30.16], [-6.49, 0.99, 30.07], [-5.15, 3.23, 28.9], [-3.69, 2.3, 28.54], [-1.17, 0.52, 28.61], [-2.97, 2.82, 26.96], [-4.16, 0.59, 28.53], [-6.66, 5.17, 27.78]], "relaxed_positions_A": [[-7.84, 4.52, 6.88], [-8.21, 1.8, 6.88], [-8.95, 0.34, 7.68], [-7.11, 3.07, 7.68], [-5.98, 1.43, 8.32], [-5.49, 4.16, 8.32], [-7.81, 2.94, 9.35], [-8.25, 0.21, 9.35], [-9.28, 4.09, 10.03], [-6.77, 1.36, 10.03], [-5.97, 5.3, 10.82], [-5.5, 2.57, 10.82], [-7.77, 1.35, 11.79], [-8.28, 4.08, 11.79], [-9.18, 2.55, 12.56], [-6.88, 5.28, 12.56], [-5.98, 3.73, 13.32], [-5.49, 1.0, 13.32], [-7.78, 5.24, 14.29], [-8.28, 2.51, 14.29], [-9.18, 0.95, 15.05], [-6.88, 3.68, 15.05], [-5.98, 2.12, 15.8], [-5.49, 4.85, 15.8], [-7.78, 3.63, 16.77], [-8.28, 0.91, 16.77], [-9.18, 4.81, 17.53], [-6.88, 2.08, 17.53], [-5.98, 0.52, 18.29], [-5.49, 3.25, 18.29], [-7.78, 2.03, 19.26], [-8.28, 4.76, 19.26], [-9.18, 3.2, 20.02], [-6.88, 0.48, 20.02], [-6.01, 4.37, 20.8], [-5.48, 1.65, 20.78], [-7.78, 0.42, 21.76], [-8.26, 3.16, 21.75], [-9.16, 1.54, 22.53], [-6.97, 4.31, 22.46], [-5.98, 2.76, 23.24], [-5.54, 0.04, 23.21], [-7.85, 4.27, 24.33], [-8.3, 1.57, 24.31], [-9.21, 5.37, 25.01], [-6.68, 2.58, 24.89], [-5.88, 1.2, 25.74], [-5.62, 3.95, 25.7], [-3.26, 4.52, 6.88], [-3.63, 1.8, 6.88], [-4.36, 0.34, 7.68], [-2.52, 3.07, 7.68], [-1.39, 1.43, 8.32], [-0.9, 4.16, 8.32], [-3.22, 2.94, 9.35], [-3.66, 0.21, 9.35], [-4.69, 4.09, 10.03], [-2.19, 1.36, 10.03], [-1.38, 5.3, 10.82], [-0.91, 2.57, 10.82], [-3.18, 1.35, 11.79], [-3.7, 4.08, 11.79], [-4.59, 2.55, 12.56], [-2.29, 5.28, 12.56], [-1.4, 3.73, 13.32], [-0.9, 1.0, 13.32], [-3.19, 5.24, 14.29], [-3.69, 2.51, 14.29], [-4.59, 0.95, 15.05], [-2.29, 3.68, 15.05], [-1.4, 2.12, 15.8], [-0.9, 4.85, 15.8], [-3.19, 3.63, 16.77], [-3.69, 0.91, 16.77], [-4.59, 4.81, 17.53], [-2.29, 2.08, 17.53], [-1.4, 0.52, 18.29], [-0.9, 3.25, 18.29], [-3.19, 2.03, 19.26], [-3.69, 4.76, 19.26], [-4.59, 3.2, 20.02], [-2.29, 0.48, 20.02], [-1.41, 4.39, 20.79], [-0.92, 1.67, 20.77], [-3.2, 0.43, 21.76], [-3.7, 3.18, 21.74], [-4.44, 1.64, 22.47], [-2.22, 4.36, 22.6], [-1.46, 2.75, 23.26], [-0.88, 0.04, 23.25], [-3.23, 4.31, 24.27], [-3.72, 1.55, 24.26], [-4.74, 5.32, 24.8], [-2.28, 2.59, 25.12], [-1.27, 1.22, 25.66], [-0.94, 3.89, 25.61], [-12.43, 4.52, 6.88], [-12.8, 1.8, 6.88], [-13.53, 0.34, 7.68], [-11.7, 3.07, 7.68], [-10.57, 1.43, 8.32], [-10.08, 4.16, 8.32], [-12.39, 2.94, 9.35], [-12.84, 0.21, 9.35], [-0.11, 4.09, 10.03], [-11.36, 1.36, 10.03], [-10.56, 5.3, 10.82], [-10.09, 2.57, 10.82], [-12.36, 1.35, 11.79], [-12.87, 4.08, 11.79], [0.0, 2.55, 12.56], [-11.47, 5.28, 12.56], [-10.57, 3.73, 13.32], [-10.07, 1.0, 13.32], [-12.37, 5.24, 14.29], [-12.86, 2.51, 14.29], [0.0, 0.95, 15.05], [-11.47, 3.68, 15.05], [-10.57, 2.12, 15.8], [-10.07, 4.85, 15.8], [-12.37, 3.63, 16.77], [-12.86, 0.91, 16.77], [0.0, 4.81, 17.53], [-11.47, 2.08, 17.53], [-10.57, 0.52, 18.29], [-10.07, 3.25, 18.29], [-12.37, 2.03, 19.26], [-12.86, 4.76, 19.26], [0.0, 3.2, 20.02], [-11.47, 0.48, 20.02], [-10.57, 4.4, 20.76], [-10.04, 1.65, 20.78], [-12.38, 0.48, 21.72], [-12.88, 3.17, 21.73], [-0.04, 1.65, 22.59], [-11.59, 4.43, 22.46], [-10.5, 2.84, 23.14], [-10.1, 0.1, 23.26], [-12.42, 4.29, 24.12], [-12.89, 1.66, 24.23], [-0.01, 5.33, 25.11], [-11.3, 2.68, 24.73], [-10.73, 1.28, 25.68], [-10.45, 4.07, 25.7], [-11.38, 5.16, 46.77], [-6.57, 0.8, 46.88], [-8.89, 4.59, 46.49], [-10.04, 1.86, 45.92], [-7.4, 5.19, 45.74], [-13.17, 1.08, 45.45], [-11.46, 3.86, 44.51], [-10.27, 2.54, 44.31], [-7.73, 0.53, 44.17], [-8.82, 3.24, 43.53], [-10.88, 1.26, 43.23], [-13.15, 5.27, 42.99], [-9.1, 5.3, 41.7], [-11.37, 3.83, 41.47], [-6.51, 4.62, 41.17], [-7.58, 1.88, 40.71], [-11.96, 2.57, 40.37], [-10.76, 1.28, 40.13], [-9.17, 3.87, 39.34], [-7.96, 2.58, 39.11], [-12.35, 3.28, 38.77], [-6.53, 3.26, 38.3], [-8.55, 1.32, 38.0], [-10.82, 5.31, 37.77], [-6.81, 5.3, 36.48], [-9.08, 3.83, 36.26], [-11.11, 1.9, 35.96], [-12.17, 4.61, 35.49], [-9.67, 2.57, 35.15], [-8.47, 1.28, 34.91], [-6.89, 3.87, 34.12], [-12.55, 5.31, 33.89], [-10.06, 3.28, 33.55], [-11.12, 0.53, 33.08], [-6.26, 1.32, 32.78], [-8.53, 5.31, 32.55], [-11.42, 2.8, 31.04], [-6.91, 3.87, 30.98], [-9.0, 1.96, 30.9], [-10.92, 4.13, 28.56], [-7.5, 2.45, 30.05], [-13.6, 3.82, 29.86], [-11.23, 1.35, 28.49], [-10.89, 0.0, 27.41], [-7.92, 2.85, 28.39], [-9.02, 0.14, 26.95], [-12.66, 5.33, 26.7], [-13.5, 2.59, 27.56], [-4.49, 2.43, 46.77], [-13.45, 3.53, 46.88], [-2.01, 1.86, 46.49], [-3.16, 4.59, 45.92], [-0.52, 2.46, 45.74], [-6.29, 3.8, 45.45], [-4.58, 1.13, 44.51], [-3.39, 5.27, 44.31], [-0.85, 3.26, 44.17], [-1.94, 0.51, 43.53], [-4.0, 3.98, 43.23], [-6.27, 2.54, 42.99], [-2.22, 2.57, 41.7], [-4.49, 1.1, 41.47], [-13.39, 1.9, 41.17], [-0.7, 4.61, 40.71], [-5.08, 5.3, 40.37], [-3.87, 4.01, 40.13], [-2.29, 1.14, 39.34], [-1.08, 5.31, 39.11], [-5.47, 0.55, 38.77], [-13.41, 0.53, 38.3], [-1.66, 4.05, 38.0], [-3.94, 2.58, 37.77], [-13.7, 2.57, 36.48], [-2.2, 1.1, 36.26], [-4.22, 4.62, 35.96], [-5.29, 1.88, 35.49], [-2.79, 5.3, 35.15], [-1.59, 4.01, 34.91], [-13.77, 1.14, 34.12], [-5.67, 2.58, 33.89], [-3.18, 0.55, 33.55], [-4.24, 3.26, 33.08], [-13.14, 4.05, 32.78], [-1.65, 2.58, 32.55], [-4.56, 5.16, 31.24], [-13.31, 1.1, 30.96], [-1.98, 5.17, 31.28], [-2.74, 2.64, 30.01], [-0.62, 5.39, 30.16], [-6.52, 0.98, 30.07], [-5.2, 3.19, 28.87], [-3.7, 2.29, 28.56], [-1.17, 0.63, 28.63], [-2.98, 2.81, 26.97], [-4.14, 0.58, 28.58], [-6.65, 5.18, 27.79]], "largest_force_eV_per_A": 0.011}, "notes_on_the_results": {"warnings": ["The joined cell has rearranged, moving an atom of O in BaWO₄ by 2.4 Å, and another search could end elsewhere."]}, "run_times": ["structure search with the learned potential PET-MAD and D3 (240 atoms): 1,364 s on 16 vCPUs (AMD EPYC).", "r²SCAN+rVV10 potentials and edges of a bulk crystal in our DFT code, 2 runs (6 to 12 atoms): 4 to 6 s each on 16 vCPUs (AMD EPYC).", "HSE06 band edges of a bulk crystal in our DFT code, 2 runs (6 to 12 atoms): 6 to 25 s each on 16 vCPUs (AMD EPYC, Intel Xeon).", "r²SCAN+rVV10 relaxation of a slab in our DFT code, 3 runs (96 to 240 atoms): 159 to 1,240 s each on 16 vCPUs (AMD EPYC, Intel Xeon).", "r²SCAN+rVV10 single point of a slab in our DFT code, 3 runs (96 to 240 atoms): 48 to 363 s each on 16 vCPUs (AMD EPYC)."]}